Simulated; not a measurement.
{"material": "P4₂/mmc PtS(101) on F-43m GaN(110)", "family": "junctions of semiconductors and insulators", "design": {"substrate": "GaN F-43m", "film": "PtS", "fit": 1}, "method": "One abrupt interface between two stoichiometric slabs in vacuum, at 0 K, with the film strained to the substrate. Indices are on the axes of each space group's standard setting. Each crystal was relaxed beforehand in r²SCAN+rVV10 in VASP. The learned potential PET-MAD ranked its faces and endings, and with D3 chose the arrangement, and but for magnetic metals and some other magnets set the film's thinning and inner displacements and each slab's far face, which DFT holds as they are. r²SCAN+rVV10 in our DFT code (PAW, 480 eV, dipole correction) relaxed up to 6 Å on each side of the interface, and the same atoms of each slab alone, for up to three pairs of endings. The values are those of the pair with the highest work of separation less the cost of its two cuts, which is the potential's less what the bare slabs gain in DFT. Band edges are those of the unstrained bulk crystals in HSE06, plus any spin–orbit shift from r²SCAN in VASP, lined up by the atoms' potentials in each slab's middle, and followed to the interface along any field there.", "check_against_measurements": {"summary": "The valence offsets were compared with published measurements on 103 pairs, whatever face was measured, and the conduction offsets on 40, many of them derived from measured gaps. They were 0.91 and 0.93 eV off (root mean square). Half of the valence offsets were within 0.38 eV, but 19 missed by over 1 eV, and the worst by 3.9 eV. Sorted afterwards, those with a face that is said to be made neutral by a partly filled plane, or with a warning of a field, did no better than predicting no change, and those with a gap of over 6 eV were about 1.2 eV off. The work and the dipole are unchecked. About a fifth of the library was added after this comparison: most of its magnets, ordered alloys and semimetals, every crystal of over 24 atoms, and those with Pr, Nd or a noble gas.", "properties": {"valence offset": {"bar": "missed, with a mean error in a change of 0.92 eV, against a bar of 0.35 and 1.76 for predicting no change", "least_change_taken_as_resolved": "0.95 eV"}, "conduction offset": {"bar": "missed, with a mean error in a change of 0.70 eV, against a bar of 0.35 and 1.42 for predicting no change", "least_change_taken_as_resolved": "0.95 eV"}}}, "known_limit": "Our DFT code often warns that a k-mesh, which is shifted off Γ, lacks the crystal's symmetry. For 107 bulk crystals with that warning, the HSE06 gaps were within 0.1 eV of VASP's. Its effect on the slabs is untested.", "warnings": ["Nothing tests how far the two crystals would react in time, or whether this interface could be grown. Other faces, endings or oxygen contents can give very different values."], "substrate": {"formula": "GaN", "space_group": "F-43m", "lattice_lengths_A": [4.497, 4.497, 4.497], "face": "(110)", "cells_in_the_ending": 1, "outer_planes_before_relaxing": "GaN, GaN at 1.6 Å", "on_the_relaxed_bare_face": "each element's outermost atom lies at a depth of 0.0 Å for N and 0.2 Å for Ga", "hse06_gap_eV": 3.0, "r2scan_rvv10_gap_without_spin_orbit_coupling_eV": 2.14, "spin_orbit_coupling_included": true, "bare_ionisation_energy_eV": 6.66, "bare_electron_affinity_eV": 3.66}, "film": {"formula": "PtS", "space_group": "P4_2/mmc", "lattice_lengths_A": [3.476, 3.476, 6.121], "face": "(101)", "cells_in_the_ending": 1, "outer_planes_before_relaxing": "S, Pt₂ at 0.8 Å, S at 1.5 Å", "on_the_relaxed_bare_face": "each element's outermost atom lies at a depth of 0.0 Å for S and 0.9 Å for Pt", "note": "The lattice lengths are the unstrained crystal's, and the bare levels the strained film's.", "hse06_gap_eV": 1.57, "r2scan_rvv10_gap_without_spin_orbit_coupling_eV": 0.8, "spin_orbit_coupling_included": true, "bare_ionisation_energy_eV": 6.12, "bare_electron_affinity_eV": 4.55}, "fit": "3 cells of PtS(101) on 5 of GaN(110), with [1-1-1] along [1-11], in 71.5 Å² and 216 atoms; the film is strained by +2.0% and −4.6% in the plane and +2.4% along its normal", "values": {"valence_offset_eV": 0.87, "conduction_offset_eV": -0.56, "work_of_separation_J_per_m2": 1.13, "shortest_distance_across_A": 1.73, "interface_dipole_eV": 0.33, "alignment": "straddling (type I), with the lower conduction edge in PtS and the higher valence edge in PtS"}, "standard_errors": {}, "definitions": {"valence_offset_eV": "The film's valence edge less the substrate's.", "conduction_offset_eV": "The film's conduction edge less the substrate's.", "work_of_separation_J_per_m2": "The energy to part the interface into two relaxed slabs, with the film still strained.", "shortest_distance_across_A": "The shortest distance between an atom of the substrate and one of the film.", "interface_dipole_eV": "How far joining raises the film's levels against the substrate's, from where a common vacuum level puts them."}, "search": ["the learned potential PET-MAD, with D3's dispersion, relaxed 32 placings, and has a work of separation of 1.29 J/m² for this one", "GaN ends, before relaxing and in one cell of its face, in GaN, GaN at 1.6 Å", "PtS ends, before relaxing and in one cell of its face, in S, Pt₂ at 0.8 Å, S at 1.5 Å"], "other_endings": [], "bonding": "shortest distance across 1.73 Å (S–N, the film's atom first); contacts within 1.17 times their covalent radii and 0.7 Å of both atoms' shortest: S–N 1.4 per nm² at 1.73 Å, Pt–N 1.4 per nm² at 2.20 Å, S–Ga 2.8 per nm² at 2.24–2.53 Å, Pt–Ga 5.6 per nm² at 2.41–2.78 Å", "structure": {"cell_A": [[-6.359, 4.497, 0.0], [-3.18, -8.993, 0.0], [0.0, 0.0, 56.0]], "symbols": "Ga N Ga N Ga N Ga N Ga N Ga N Ga N Ga N Ga N Ga N Ga N Ga N Ga N Ga N Ga N Ga N Ga N Ga N Ga N Ga N Ga N Ga N Ga N Ga N Ga N Ga N Ga N Ga N Ga N Ga N Ga N Ga N Ga N Ga N Ga N Ga N Ga N Ga N Ga N Ga N Ga N Ga N Ga N Ga N Ga N Ga N Ga N Ga N Ga N Ga N Ga N Ga N Ga N Ga N Ga N Ga N Ga N Ga N Ga N Ga N S Pt Pt S S Pt Pt S S Pt Pt S S Pt Pt S S Pt Pt S S Pt Pt S S Pt Pt S S Pt Pt S S Pt Pt S S Pt Pt S S Pt Pt S S Pt Pt S S Pt Pt S S Pt Pt S S Pt Pt S S Pt Pt S S Pt Pt S S Pt Pt S S Pt Pt S S Pt Pt S S Pt Pt S S Pt Pt S S Pt Pt S S Pt Pt S", "substrate_atoms": 120, "positions_from_the_learned_potential_A": [[-4.77, -2.03, 7.1], [-3.18, -1.13, 6.88], [-6.36, -4.48, 8.43], [-4.77, -3.38, 8.47], [-4.77, -2.24, 10.09], [-6.36, -1.11, 10.06], [-6.36, -4.5, 11.65], [-4.77, -3.37, 11.65], [-4.77, -2.25, 13.24], [-6.36, -1.12, 13.24], [-3.18, -4.5, 14.83], [-4.77, -3.37, 14.83], [-4.77, -2.25, 16.42], [-3.18, -1.12, 16.42], [-6.36, -4.5, 18.01], [-4.77, -3.37, 18.01], [-4.77, -2.25, 19.62], [-6.36, -1.13, 19.6], [-6.35, -4.48, 21.16], [-4.78, -3.34, 21.27], [-4.82, -2.21, 22.92], [-6.39, -1.07, 22.82], [-6.4, -4.46, 24.14], [-4.82, -3.52, 24.52], [-4.77, 2.47, 7.1], [-6.36, -5.63, 6.88], [-6.36, 0.02, 8.43], [-4.77, 1.12, 8.47], [-4.77, 2.26, 10.09], [-6.36, 3.38, 10.06], [-6.36, 0.0, 11.65], [-4.77, 1.12, 11.65], [-4.77, 2.25, 13.24], [-6.36, 3.37, 13.24], [-3.18, 0.0, 14.83], [-4.77, 1.12, 14.83], [-4.77, 2.25, 16.42], [-6.36, -5.62, 16.42], [-6.36, 0.0, 18.01], [-4.77, 1.12, 18.01], [-4.77, 2.26, 19.56], [-6.36, 3.36, 19.57], [-6.36, -0.01, 21.19], [-4.76, 1.09, 21.07], [-4.77, 2.23, 22.61], [-6.4, 3.27, 22.61], [-6.39, 0.27, 24.36], [-4.81, 1.26, 24.18], [-1.59, -2.03, 7.1], [-6.36, 3.36, 6.88], [-3.18, -4.48, 8.43], [-1.59, -3.38, 8.47], [-1.59, -2.24, 10.09], [-3.18, -1.11, 10.06], [-3.18, -4.5, 11.65], [-1.59, -3.37, 11.65], [-1.59, -2.25, 13.24], [-3.18, -1.12, 13.24], [-6.36, 0.0, 14.83], [-1.59, -3.37, 14.83], [-1.59, -2.25, 16.42], [-6.36, 3.37, 16.42], [-3.18, -4.5, 18.01], [-1.59, -3.37, 18.01], [-1.58, -2.26, 19.61], [-3.17, -1.15, 19.59], [-3.19, -4.48, 21.22], [-1.61, -3.38, 21.22], [-1.65, -2.25, 22.82], [-3.21, -1.11, 22.79], [-3.15, -4.44, 24.43], [-1.7, -3.21, 24.54], [-4.77, -6.53, 7.1], [-3.18, -5.63, 6.88], [-3.18, 0.02, 8.43], [-1.59, 1.12, 8.47], [-4.77, -6.74, 10.09], [-6.36, -5.61, 10.06], [-3.18, 0.0, 11.65], [-4.77, -7.87, 11.65], [-4.77, -6.74, 13.24], [-6.36, -5.62, 13.24], [-0.0, -0.0, 14.83], [-1.59, 1.12, 14.83], [-4.77, -6.74, 16.42], [-3.18, -5.62, 16.42], [-3.18, 0.0, 18.01], [-4.77, -7.87, 18.01], [-4.77, -6.74, 19.6], [-6.35, -5.62, 19.59], [-3.18, -0.02, 21.15], [-1.58, 1.12, 21.2], [-4.68, -6.73, 22.76], [-6.31, -5.7, 22.71], [-3.27, 0.21, 24.18], [-4.58, -8.0, 24.29], [-7.95, -2.03, 7.1], [-6.36, -1.13, 6.88], [-3.18, -8.98, 8.43], [-7.95, -3.38, 8.47], [-7.95, -2.24, 10.09], [-3.18, -5.61, 10.06], [0.0, 0.0, 11.65], [-7.95, -3.37, 11.65], [-7.95, -2.25, 13.24], [-3.18, -5.62, 13.24], [-6.36, -4.5, 14.83], [-7.95, -3.37, 14.83], [-7.95, -2.25, 16.42], [-6.36, -1.12, 16.42], [0.0, 0.0, 18.01], [-7.95, -3.37, 18.01], [-7.95, -2.24, 19.58], [-3.19, -5.61, 19.62], [-9.53, -4.49, 21.14], [-7.95, -3.36, 21.15], [-7.94, -2.25, 22.78], [-3.15, -5.59, 22.84], [-6.16, 4.17, 24.24], [-7.97, -3.55, 24.13], [-5.75, 4.01, 49.12], [-6.81, 2.14, 48.25], [-3.57, -7.67, 48.22], [-4.66, 1.73, 47.49], [-3.33, -8.09, 46.04], [-1.2, -0.99, 45.24], [-4.38, 1.27, 45.22], [-5.43, 3.13, 44.39], [-4.11, -6.68, 42.97], [-1.98, 0.43, 42.14], [-5.16, 2.68, 42.14], [-9.39, -4.44, 41.31], [-4.89, 2.27, 39.88], [-5.94, 0.4, 39.05], [-5.94, 4.15, 39.05], [-3.81, -7.47, 38.21], [-5.66, 3.73, 36.78], [-6.71, 1.86, 35.95], [-3.53, -7.88, 35.95], [-4.59, 1.48, 35.12], [-3.26, -8.29, 33.69], [-1.13, -1.18, 32.86], [-4.31, 1.07, 32.86], [-5.36, 2.95, 32.02], [-4.05, -6.84, 30.6], [-1.93, 0.25, 29.81], [-5.16, 2.52, 29.78], [-9.37, -4.6, 28.99], [-5.0, 2.13, 27.54], [-5.83, 0.01, 26.98], [-6.22, 3.93, 26.65], [-4.06, -7.69, 25.92], [-2.57, -1.98, 49.12], [-3.63, -3.85, 48.25], [-3.57, -0.18, 48.22], [-7.84, 0.23, 47.49], [-3.33, -0.6, 46.04], [-4.38, -2.49, 45.24], [-7.56, -0.23, 45.22], [-2.26, -2.86, 44.39], [-4.11, 0.81, 42.97], [-5.16, -1.07, 42.14], [-1.98, -3.31, 42.14], [-3.04, -1.44, 41.31], [-1.71, -3.72, 39.88], [-2.76, -5.6, 39.05], [-2.76, -1.85, 39.05], [-3.81, 0.02, 38.21], [-2.48, -2.26, 36.78], [-3.54, -4.14, 35.95], [-3.53, -0.39, 35.95], [-7.77, -0.01, 35.12], [-3.26, -0.8, 33.69], [-4.31, -2.67, 32.86], [-7.49, -0.42, 32.86], [-2.18, -3.05, 32.02], [-4.08, 0.62, 30.59], [-5.09, -1.27, 29.7], [-1.92, -3.57, 29.8], [-2.91, -1.69, 28.94], [-1.6, -4.12, 27.6], [-2.74, -5.87, 26.62], [-2.39, -2.21, 26.73], [-3.61, -0.35, 26.32], [-5.75, -3.48, 49.12], [-6.81, -5.35, 48.25], [-6.75, -1.68, 48.22], [-4.66, -5.76, 47.49], [-6.51, -2.1, 46.04], [-7.56, -3.99, 45.24], [-4.38, -6.22, 45.22], [-5.43, -4.36, 44.39], [-7.29, -0.69, 42.97], [-8.34, -2.56, 42.14], [-5.16, -4.81, 42.14], [-6.22, -2.94, 41.31], [-4.89, -5.22, 39.88], [-2.76, 1.9, 39.05], [-5.94, -3.35, 39.05], [-6.99, -1.48, 38.21], [-5.66, -3.76, 36.78], [-6.71, -5.64, 35.95], [-6.71, -1.89, 35.95], [-4.59, -6.01, 35.12], [-6.44, -2.3, 33.69], [-7.49, -4.17, 32.86], [-4.31, -6.42, 32.86], [-5.36, -4.55, 32.02], [-7.18, -0.91, 30.62], [-8.28, -2.74, 29.74], [-5.07, -4.95, 29.75], [-6.17, -3.14, 28.83], [-4.81, -5.34, 27.49], [-2.8, 1.75, 26.95], [-5.64, -3.42, 26.57], [-6.91, -1.69, 25.85]], "relaxed_positions_A": [[-4.77, -2.03, 7.1], [-3.18, -1.13, 6.88], [-6.36, -4.48, 8.43], [-4.77, -3.38, 8.47], [-4.77, -2.24, 10.09], [-6.36, -1.11, 10.06], [-6.36, -4.5, 11.65], [-4.77, -3.37, 11.65], [-4.77, -2.25, 13.24], [-6.36, -1.12, 13.24], [-3.18, -4.5, 14.83], [-4.77, -3.37, 14.83], [-4.77, -2.25, 16.42], [-3.18, -1.12, 16.42], [-6.36, -4.5, 18.01], [-4.77, -3.37, 18.01], [-4.77, -2.25, 19.62], [-6.36, -1.13, 19.6], [-6.36, -4.47, 21.16], [-4.78, -3.34, 21.27], [-4.82, -2.21, 22.92], [-6.38, -1.06, 22.83], [-6.39, -4.46, 24.12], [-4.82, -3.53, 24.55], [-4.77, 2.47, 7.1], [-6.36, -5.63, 6.88], [-6.36, 0.02, 8.43], [-4.77, 1.12, 8.47], [-4.77, 2.26, 10.09], [-6.36, 3.38, 10.06], [-6.36, 0.0, 11.65], [-4.77, 1.12, 11.65], [-4.77, 2.25, 13.24], [-6.36, 3.37, 13.24], [-3.18, 0.0, 14.83], [-4.77, 1.12, 14.83], [-4.77, 2.25, 16.42], [-6.36, -5.62, 16.42], [-6.36, 0.0, 18.01], [-4.77, 1.12, 18.01], [-4.77, 2.26, 19.56], [-6.36, 3.37, 19.57], [-6.36, -0.01, 21.19], [-4.76, 1.08, 21.07], [-4.77, 2.23, 22.61], [-6.39, 3.27, 22.62], [-6.38, 0.28, 24.37], [-4.79, 1.25, 24.18], [-1.59, -2.03, 7.1], [-6.36, 3.36, 6.88], [-3.18, -4.48, 8.43], [-1.59, -3.38, 8.47], [-1.59, -2.24, 10.09], [-3.18, -1.11, 10.06], [-3.18, -4.5, 11.65], [-1.59, -3.37, 11.65], [-1.59, -2.25, 13.24], [-3.18, -1.12, 13.24], [-6.36, 0.0, 14.83], [-1.59, -3.37, 14.83], [-1.59, -2.25, 16.42], [-6.36, 3.37, 16.42], [-3.18, -4.5, 18.01], [-1.59, -3.37, 18.01], [-1.58, -2.27, 19.61], [-3.17, -1.15, 19.59], [-3.19, -4.48, 21.22], [-1.6, -3.38, 21.22], [-1.64, -2.26, 22.83], [-3.2, -1.12, 22.79], [-3.15, -4.46, 24.45], [-1.7, -3.23, 24.54], [-4.77, -6.53, 7.1], [-3.18, -5.63, 6.88], [-3.18, 0.02, 8.43], [-1.59, 1.12, 8.47], [-4.77, -6.74, 10.09], [-6.36, -5.61, 10.06], [-3.18, 0.0, 11.65], [-4.77, -7.87, 11.65], [-4.77, -6.74, 13.24], [-6.36, -5.62, 13.24], [0.0, 0.0, 14.83], [-1.59, 1.12, 14.83], [-4.77, -6.74, 16.42], [-3.18, -5.62, 16.42], [-3.18, 0.0, 18.01], [-4.77, -7.87, 18.01], [-4.77, -6.74, 19.6], [-6.35, -5.62, 19.59], [-3.18, -0.02, 21.16], [-1.58, 1.12, 21.2], [-4.68, -6.73, 22.77], [-6.31, -5.7, 22.69], [-3.26, 0.21, 24.18], [-4.59, -7.99, 24.3], [-7.95, -2.03, 7.1], [-6.36, -1.13, 6.88], [-3.18, -8.98, 8.43], [-7.95, -3.38, 8.47], [-7.95, -2.24, 10.09], [-3.18, -5.61, 10.06], [0.0, 0.0, 11.65], [-7.95, -3.37, 11.65], [-7.95, -2.25, 13.24], [-3.18, -5.62, 13.24], [-6.36, -4.5, 14.83], [-7.95, -3.37, 14.83], [-7.95, -2.25, 16.42], [-6.36, -1.12, 16.42], [0.0, 0.0, 18.01], [-7.95, -3.37, 18.01], [-7.96, -2.24, 19.58], [-3.19, -5.61, 19.62], [-9.53, -4.49, 21.15], [-7.95, -3.36, 21.15], [-7.93, -2.24, 22.78], [-3.15, -5.59, 22.85], [-6.13, 4.17, 24.25], [-7.95, -3.53, 24.13], [-5.76, 4.03, 49.17], [-6.82, 2.16, 48.3], [-3.59, -7.66, 48.27], [-4.68, 1.75, 47.53], [-3.35, -8.08, 46.08], [-1.22, -0.98, 45.29], [-4.4, 1.29, 45.27], [-5.45, 3.15, 44.44], [-4.13, -6.67, 43.02], [-2.0, 0.45, 42.19], [-5.18, 2.7, 42.19], [-9.41, -4.42, 41.35], [-4.9, 2.29, 39.92], [-5.96, 0.41, 39.09], [-5.95, 4.16, 39.09], [-3.83, -7.46, 38.26], [-5.68, 3.75, 36.83], [-6.73, 1.87, 36.0], [-3.55, -7.87, 36.0], [-4.6, 1.5, 35.16], [-3.27, -8.28, 33.73], [-1.15, -1.16, 32.9], [-4.32, 1.09, 32.9], [-5.38, 2.96, 32.07], [-4.06, -6.84, 30.65], [-1.95, 0.26, 29.84], [-5.17, 2.54, 29.82], [-9.39, -4.59, 29.01], [-4.98, 2.12, 27.58], [-5.83, 0.01, 27.02], [-6.21, 3.93, 26.64], [-4.05, -7.72, 25.92], [-2.58, -1.97, 49.17], [-3.65, -3.84, 48.3], [-3.59, -0.16, 48.27], [-7.86, 0.25, 47.53], [-3.35, -0.58, 46.08], [-4.39, -2.47, 45.29], [-7.58, -0.21, 45.27], [-2.27, -2.85, 44.44], [-4.13, 0.82, 43.02], [-5.18, -1.05, 42.19], [-2.0, -3.3, 42.19], [-3.05, -1.43, 41.35], [-1.72, -3.71, 39.92], [-2.78, -5.58, 39.09], [-2.77, -1.84, 39.09], [-3.83, 0.04, 38.26], [-2.5, -2.25, 36.83], [-3.55, -4.12, 36.0], [-3.55, -0.37, 36.0], [-7.78, -0.0, 35.16], [-3.27, -0.79, 33.73], [-4.33, -2.66, 32.9], [-7.5, -0.41, 32.9], [-2.2, -3.03, 32.07], [-4.1, 0.63, 30.63], [-5.1, -1.26, 29.74], [-1.93, -3.56, 29.84], [-2.93, -1.68, 28.96], [-1.59, -4.11, 27.64], [-2.73, -5.88, 26.67], [-2.4, -2.22, 26.77], [-3.61, -0.36, 26.32], [-5.76, -3.47, 49.17], [-6.82, -5.34, 48.3], [-6.77, -1.66, 48.27], [-4.68, -5.75, 47.53], [-6.53, -2.08, 46.08], [-7.57, -3.97, 45.29], [-4.4, -6.21, 45.27], [-5.45, -4.35, 44.44], [-7.31, -0.68, 43.02], [-8.36, -2.55, 42.19], [-5.18, -4.8, 42.19], [-6.23, -2.92, 41.35], [-4.9, -5.21, 39.92], [-2.78, 1.91, 39.09], [-5.95, -3.33, 39.09], [-7.01, -1.46, 38.26], [-5.68, -3.75, 36.83], [-6.73, -5.62, 36.0], [-6.73, -1.87, 36.0], [-4.6, -6.0, 35.16], [-6.45, -2.28, 33.73], [-7.51, -4.16, 32.9], [-4.32, -6.41, 32.9], [-5.38, -4.53, 32.07], [-7.2, -0.9, 30.66], [-8.29, -2.75, 29.81], [-5.07, -4.94, 29.78], [-6.18, -3.14, 28.86], [-4.81, -5.35, 27.52], [-2.77, 1.72, 26.98], [-5.64, -3.43, 26.59], [-6.89, -1.69, 25.88]], "largest_force_eV_per_A": 0.02}, "run_times": ["structure search with the learned potential PET-MAD and D3 (216 atoms): 441 s on 16 vCPUs (AMD EPYC).", "r²SCAN+rVV10 potentials and edges of a bulk crystal in our DFT code, 2 runs (2 to 4 atoms): 6 to 8 s each on 16 vCPUs (AMD EPYC, Intel Xeon).", "HSE06 band edges of a bulk crystal in our DFT code, 2 runs (2 to 4 atoms): 4 to 8 s each on 16 vCPUs (AMD EPYC, Intel Xeon).", "r²SCAN+rVV10 relaxation of a slab in our DFT code, 3 runs (96 to 216 atoms): 205 to 1,033 s each on 16 vCPUs (Intel Xeon).", "r²SCAN+rVV10 single point of a slab in our DFT code, 3 runs (96 to 216 atoms): 70 to 804 s each on 16 vCPUs (Intel Xeon)."]}